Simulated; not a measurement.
{"material": "R-3m Sb(01-15) on Pnma Sr₂Si(001)", "family": "metals on semiconductors and insulators", "design": {"substrate": "Sr2Si", "film": "Sb", "fit": 1}, "method": "One abrupt interface between two stoichiometric slabs in vacuum, at 0 K, with the film strained to the substrate. Indices are on the axes of each space group's standard setting. Each crystal was relaxed beforehand in r²SCAN+rVV10 in VASP. The learned potential PET-MAD ranked its faces and endings, and with D3 chose the arrangement, and but for magnetic metals and some other magnets set the film's thinning and inner displacements and each slab's far face, which DFT holds as they are. r²SCAN+rVV10 in our DFT code (PAW, 480 eV, dipole correction) relaxed up to 6 Å on each side of the interface, and the same atoms of each slab alone, for up to three pairs of endings. The values are those of the pair with the highest work of separation less the cost of its two cuts, which is the potential's less what the bare slabs gain in DFT. Band edges are those of the unstrained bulk crystals in HSE06, plus any spin–orbit shift from r²SCAN in VASP, lined up by the atoms' potentials in each slab's middle, and followed to the interface along any field there.", "check_against_measurements": {"summary": "The barriers were compared with published measurements on 249 pairs, whatever face was measured and with a pair's two barriers related by its measured gap, and were 0.45 eV off for electrons and 0.53 for holes (root mean square), with the largest misses on wide gaps. Their differences between two substrates under one metal beat predicting none, though for electrons only narrowly without the gaps of over 5 eV, but those between two metals on one substrate didn't: they were 0.44 eV off against 0.38, though 70% of those measured at 0.2 eV or more had the right sign. The works were compared with those of 62 pairs, mostly from liquid drops on ceramics or glass and then raised by 28% (the median by which the solid metals' calculated surface energies exceed their liquids' measured surface tensions), and were 0.76 J/m² too high on average, most of all on nitrides, SiC and diamond, and their differences were worse than predicting none (1.04 against 0.54 J/m²). The dipole is unchecked. Where two metals' barriers were calculated to differ by 0.65 eV or more, the measured difference was typically a third of that, so a ranking of metals is the calculation's, and may not hold in real contacts. The 25 electron barriers that were calculated at 0.6 eV or less, with 1.5 eV or more for holes, were 0.5 eV too low on average. About a fifth of the library was added after this comparison: most of its magnets, ordered alloys and semimetals, every crystal of over 24 atoms, and those with Pr, Nd or a noble gas. Eleven electron barriers with those metals, seven of them Cr's, were then 0.77 eV off, or 0.43 without Cr on BN, which was 2.2 eV too low. Three more were stopped unfinished.", "properties": {"electron barrier": {"bar": "missed, with an error in a change of substrate of 0.63 eV, against a bar of 0.40 and 1.31 for predicting no change", "least_change_taken_as_resolved": "0.65 eV"}, "hole barrier": {"bar": "missed, with an error in a change of substrate of 0.80 eV, against a bar of 0.40 and 1.71 for predicting no change", "least_change_taken_as_resolved": "0.8 eV"}}, "failed": {"a barrier's change between two metals on one substrate": "an error of 0.44 eV, against a bar of 0.40 and 0.38 for predicting no change", "work of separation": "an error in a change of 1.04 J/m², against a bar of 0.45 and 0.54 for predicting no change"}}, "known_limit": "Against measurements of liquid metals on crystals with a gap, this method's works of separation did worse than predicting no change. They are those of ideal, clean faces, and can be many times the measured ones, above all on diamond, SiC and nitrides.", "warnings": ["Nothing tests how far the two crystals would react in time, or whether this interface could be grown. Other faces, endings or oxygen contents can give very different values."], "caution": "Some of these results are doubtful; see the notes after them.", "substrate": {"formula": "Sr2Si", "space_group": "Pnma", "lattice_lengths_A": [8.091, 5.12, 9.56], "face": "(001)", "cells_in_the_ending": 1, "outer_planes_before_relaxing": "Sr, SrSi at 0.8 Å, SrSi at 2.5 Å", "on_the_relaxed_bare_face": "each element's outermost atom lies at a depth of 0.0 Å for Sr and 0.8 Å for Si", "hse06_gap_eV": 0.79, "r2scan_rvv10_gap_without_spin_orbit_coupling_eV": 0.59, "spin_orbit_coupling_included": true, "bare_ionisation_energy_eV": 2.72, "bare_electron_affinity_eV": 1.92}, "film": {"formula": "Sb", "space_group": "R-3m", "lattice_lengths_A": [4.33, 4.33, 11.337], "face": "(01-15)", "cells_in_the_ending": 1, "outer_planes_before_relaxing": "Sb, Sb at 0.7 Å, Sb at 1.9 Å, Sb at 2.6 Å", "note": "The lattice lengths are the unstrained crystal's, and the bare levels the strained film's.", "bare_work_function_eV": 4.14}, "fit": "4 cells of Sb(01-15) on 3 of Sr₂Si(001), with [31-4-1] along [1-10], in 124.3 Å² and 138 atoms; the film is strained by +0.9% and −2.6% in the plane and +0.2% along its normal", "values": {"electron_barrier_eV": 0.38, "hole_barrier_eV": 0.41, "work_of_separation_J_per_m2": 0.97, "shortest_distance_across_A": 2.57, "interface_dipole_eV": 1.83}, "standard_errors": {}, "definitions": {"electron_barrier_eV": "The substrate's conduction edge less the Fermi level.", "hole_barrier_eV": "The Fermi level less the substrate's valence edge.", "work_of_separation_J_per_m2": "The energy to part the interface into two relaxed slabs, with the film still strained.", "shortest_distance_across_A": "The shortest distance between an atom of the substrate and one of the film.", "interface_dipole_eV": "How far joining raises the film's levels against the substrate's, from where a common vacuum level puts them."}, "search": ["the learned potential PET-MAD, with D3's dispersion, relaxed 32 placings, and has a work of separation of 1.06 J/m² for this one", "Sr₂Si ends, before relaxing and in one cell of its face, in Sr, SrSi at 0.8 Å, SrSi at 2.5 Å", "Sb ends, before relaxing and in one cell of its face, in Sb, Sb at 0.7 Å, Sb at 1.9 Å, Sb at 2.6 Å"], "other_endings": [], "bonding": "shortest distance across 2.57 Å (Sb–Si, the film's atom first); contacts within 1.17 times their covalent radii and 0.7 Å of both atoms' shortest: Sb–Si 2.4 per nm² at 2.57–2.62 Å, Sb–Sr 11.3 per nm² at 3.23–3.83 Å", "structure": {"cell_A": [[5.12, 8.091, 0.0], [-10.241, 8.091, 0.0], [0.0, 0.0, 48.0]], "symbols": "Sr Si Sr Sr Si Sr Sr Si Sr Sr Si Sr Sr Si Sr Sr Si Sr Sr Si Sr Sr Si Sr Sr Si Sr Sr Si Sr Sr Si Sr Sr Si Sr Sr Si Sr Sr Si Sr Sr Si Sr Sr Si Sr Sr Si Sr Sr Si Sr Sr Si Sr Sr Si Sr Sr Si Sr Sr Si Sr Sr Si Sr Sr Si Sr Sr Si Sr Sr Si Sr Sr Si Sr Sr Si Sr Sr Si Sr Sr Si Sr Sb Sb Sb Sb Sb Sb Sb Sb Sb Sb Sb Sb Sb Sb Sb Sb Sb Sb Sb Sb Sb Sb Sb Sb Sb Sb Sb Sb Sb Sb Sb Sb Sb Sb Sb Sb Sb Sb Sb Sb Sb Sb Sb Sb Sb Sb Sb Sb", "substrate_atoms": 90, "positions_from_the_learned_potential_A": [[-1.28, 11.82, 6.88], [-3.84, 10.17, 7.66], [-3.85, 15.15, 7.51], [-1.28, 9.25, 9.25], [-6.41, 6.07, 9.3], [-3.84, 12.1, 10.09], [-8.96, 8.0, 11.54], [-1.28, 10.14, 12.25], [-6.4, 5.27, 12.49], [-3.84, 10.91, 13.98], [-3.84, 14.13, 14.21], [-1.28, 8.25, 14.91], [-1.28, 12.29, 16.34], [-3.84, 10.09, 17.03], [-3.84, 14.95, 17.27], [-1.28, 9.32, 18.76], [-6.4, 6.1, 18.99], [-3.84, 11.98, 19.69], [-8.96, 7.94, 21.11], [-1.28, 10.14, 21.81], [-6.4, 5.27, 22.05], [-3.84, 10.91, 23.54], [-3.84, 14.13, 23.77], [-1.24, 8.23, 24.52], [-1.25, 12.08, 25.91], [-3.81, 10.19, 26.68], [-3.83, 14.9, 26.74], [-1.19, 9.27, 28.85], [-6.38, 5.98, 28.29], [-3.76, 12.3, 29.38], [-6.4, 11.82, 6.88], [1.28, 2.08, 7.66], [1.27, 7.06, 7.51], [-6.4, 9.25, 9.25], [3.83, 6.07, 9.3], [1.28, 4.01, 10.09], [1.28, 8.0, 11.54], [-6.4, 10.14, 12.25], [-6.4, 13.37, 12.49], [1.28, 2.82, 13.98], [1.28, 6.04, 14.21], [-6.4, 8.25, 14.91], [-6.4, 12.29, 16.34], [-8.96, 10.09, 17.03], [1.28, 6.86, 17.27], [-6.4, 9.32, 18.76], [3.84, 6.1, 18.99], [1.28, 3.89, 19.69], [1.28, 7.94, 21.11], [-6.4, 10.14, 21.81], [-6.4, 13.37, 22.05], [1.28, 2.82, 23.54], [1.28, 6.04, 23.77], [-6.41, 8.2, 24.47], [-6.4, 12.07, 25.92], [-9.0, 10.04, 26.62], [1.26, 6.85, 26.8], [-6.63, 9.28, 28.62], [-6.41, 13.96, 28.27], [1.14, 4.36, 29.55], [-1.28, 3.73, 6.88], [1.28, 10.17, 7.66], [-3.85, 7.06, 7.51], [-1.28, 1.16, 9.25], [-1.29, 6.07, 9.3], [-3.84, 4.01, 10.09], [-3.84, 8.0, 11.54], [-1.28, 2.05, 12.25], [-1.28, 5.27, 12.49], [1.28, 10.91, 13.98], [-3.84, 6.04, 14.21], [3.84, 8.25, 14.91], [-1.28, 4.2, 16.34], [1.28, 10.09, 17.03], [-3.84, 6.86, 17.27], [-1.28, 1.23, 18.76], [-1.28, 6.1, 18.99], [-3.84, 3.89, 19.69], [-3.84, 7.94, 21.11], [-1.28, 2.05, 21.81], [-1.28, 5.27, 22.05], [1.28, 10.91, 23.54], [-3.84, 6.04, 23.77], [3.82, 8.21, 24.46], [-1.27, 4.05, 25.85], [1.29, 9.98, 26.57], [-3.85, 7.09, 26.83], [-1.22, 0.98, 28.37], [-1.31, 5.98, 28.27], [-3.72, 4.01, 28.93], [-4.16, 5.31, 41.12], [-1.8, 3.83, 40.42], [-1.34, 10.56, 39.28], [-5.38, 5.02, 38.55], [-2.44, 3.64, 37.52], [-1.36, 6.19, 36.73], [-1.13, 12.92, 35.4], [-3.88, 3.39, 34.62], [-2.27, 5.91, 33.33], [-2.58, 12.55, 32.86], [0.13, 11.28, 31.77], [-2.51, 6.76, 30.43], [2.24, 9.35, 41.12], [4.6, 7.87, 40.42], [-0.06, 6.52, 39.28], [1.02, 9.07, 38.55], [3.96, 7.68, 37.52], [-0.08, 2.15, 36.73], [0.22, 8.89, 35.47], [2.51, 7.36, 34.54], [-0.93, 1.89, 33.65], [-1.06, 8.59, 32.96], [1.57, 7.26, 31.67], [2.64, 9.91, 31.23], [-6.72, 13.4, 41.12], [-4.36, 11.92, 40.42], [1.22, 2.47, 39.28], [2.3, 5.02, 38.55], [-5.0, 11.73, 37.52], [-3.92, 14.28, 36.73], [1.49, 4.79, 35.32], [-6.35, 11.42, 34.56], [-4.8, 14.16, 33.74], [0.12, 4.43, 32.81], [-6.75, 11.21, 31.55], [-6.17, 14.06, 30.89], [-5.44, 9.35, 41.12], [-3.08, 7.87, 40.42], [-7.74, 6.52, 39.28], [-6.66, 9.07, 38.55], [-3.72, 7.68, 37.52], [-2.64, 10.24, 36.73], [-7.44, 8.86, 35.31], [-5.07, 7.34, 34.72], [-3.54, 9.94, 33.65], [-8.8, 8.53, 32.76], [-5.49, 6.44, 30.64], [-4.37, 9.48, 30.96]], "relaxed_positions_A": [[-1.28, 11.82, 6.88], [-3.84, 10.17, 7.66], [-3.85, 15.15, 7.51], [-1.28, 9.25, 9.25], [-6.41, 6.07, 9.3], [-3.84, 12.1, 10.09], [-8.96, 8.0, 11.54], [-1.28, 10.14, 12.25], [-6.4, 5.27, 12.49], [-3.84, 10.91, 13.98], [-3.84, 14.13, 14.21], [-1.28, 8.25, 14.91], [-1.28, 12.29, 16.34], [-3.84, 10.09, 17.03], [-3.84, 14.95, 17.27], [-1.28, 9.32, 18.76], [-6.4, 6.1, 18.99], [-3.84, 11.98, 19.69], [-8.96, 7.94, 21.11], [-1.28, 10.14, 21.81], [-6.4, 5.27, 22.05], [-3.84, 10.91, 23.54], [-3.84, 14.13, 23.77], [-1.25, 8.25, 24.5], [-1.24, 12.11, 25.9], [-3.79, 10.22, 26.68], [-3.84, 14.88, 26.75], [-1.2, 9.27, 28.82], [-6.38, 5.97, 28.32], [-3.73, 12.31, 29.4], [-6.4, 11.82, 6.88], [1.28, 2.08, 7.66], [1.27, 7.06, 7.51], [-6.4, 9.25, 9.25], [3.83, 6.07, 9.3], [1.28, 4.01, 10.09], [1.28, 8.0, 11.54], [-6.4, 10.14, 12.25], [-6.4, 13.37, 12.49], [1.28, 2.82, 13.98], [1.28, 6.04, 14.21], [-6.4, 8.25, 14.91], [-6.4, 12.29, 16.34], [-8.96, 10.09, 17.03], [1.28, 6.86, 17.27], [-6.4, 9.32, 18.76], [3.84, 6.1, 18.99], [1.28, 3.89, 19.69], [1.28, 7.94, 21.11], [-6.4, 10.14, 21.81], [-6.4, 13.37, 22.05], [1.28, 2.82, 23.54], [1.28, 6.04, 23.77], [-6.43, 8.21, 24.45], [-6.42, 12.06, 25.9], [-9.01, 10.02, 26.61], [1.23, 6.86, 26.79], [-6.6, 9.29, 28.58], [-6.46, 13.91, 28.26], [1.14, 4.37, 29.55], [-1.28, 3.73, 6.88], [1.28, 10.17, 7.66], [-3.85, 7.06, 7.51], [-1.28, 1.16, 9.25], [-1.29, 6.07, 9.3], [-3.84, 4.01, 10.09], [-3.84, 8.0, 11.54], [-1.28, 2.05, 12.25], [-1.28, 5.27, 12.49], [1.28, 10.91, 13.98], [-3.84, 6.04, 14.21], [3.84, 8.25, 14.91], [-1.28, 4.2, 16.34], [1.28, 10.09, 17.03], [-3.84, 6.86, 17.27], [-1.28, 1.23, 18.76], [-1.28, 6.1, 18.99], [-3.84, 3.89, 19.69], [-3.84, 7.94, 21.11], [-1.28, 2.05, 21.81], [-1.28, 5.27, 22.05], [1.28, 10.91, 23.54], [-3.84, 6.04, 23.77], [3.82, 8.22, 24.46], [-1.3, 4.05, 25.86], [1.28, 9.98, 26.56], [-3.86, 7.1, 26.82], [-1.23, 0.96, 28.4], [-1.34, 5.97, 28.31], [-3.74, 4.01, 28.93], [-4.07, 5.35, 41.12], [-1.71, 3.87, 40.41], [-1.25, 10.6, 39.28], [-5.3, 5.06, 38.54], [-2.36, 3.67, 37.52], [-1.27, 6.23, 36.73], [-1.07, 12.95, 35.46], [-3.82, 3.41, 34.67], [-2.18, 5.94, 33.44], [-2.56, 12.56, 32.92], [0.09, 11.3, 31.77], [-2.53, 6.74, 30.51], [2.33, 9.39, 41.12], [4.69, 7.91, 40.41], [0.03, 6.55, 39.28], [1.1, 9.11, 38.54], [4.04, 7.72, 37.52], [0.01, 2.19, 36.73], [0.26, 8.92, 35.47], [2.55, 7.35, 34.54], [-0.94, 1.87, 33.7], [-1.02, 8.61, 32.93], [1.58, 7.25, 31.67], [2.59, 9.92, 31.26], [-6.63, 13.44, 41.12], [-4.27, 11.96, 40.41], [1.31, 2.51, 39.28], [2.39, 5.06, 38.54], [-4.92, 11.77, 37.52], [-3.83, 14.32, 36.73], [1.53, 4.76, 35.33], [-6.32, 11.4, 34.52], [-4.82, 14.12, 33.84], [0.14, 4.41, 32.86], [-6.72, 11.23, 31.54], [-6.14, 14.11, 30.86], [-5.35, 9.39, 41.12], [-2.99, 7.91, 40.41], [-7.65, 6.55, 39.28], [-6.58, 9.11, 38.54], [-3.64, 7.72, 37.52], [-2.55, 10.28, 36.73], [-7.41, 8.84, 35.34], [-5.03, 7.36, 34.74], [-3.49, 9.95, 33.69], [-8.84, 8.47, 32.82], [-5.51, 6.43, 30.7], [-4.35, 9.47, 30.98]], "largest_force_eV_per_A": 0.02}, "notes_on_the_results": {"warnings": ["Sb has few states at its Fermi level, which its faces, strain or doping can therefore move, and it's calculated without spin–orbit coupling.", "The joined cell has rearranged, moving an atom of Sb in Sb by 1.5 Å, and another search could end elsewhere."]}, "run_times": ["structure search with the learned potential PET-MAD and D3 (138 atoms): 204 s on 16 vCPUs (Intel Xeon).", "r²SCAN+rVV10 potentials and edges of a bulk crystal in our DFT code (12 atoms): 6 s on 16 vCPUs (AMD EPYC).", "HSE06 band edges of a bulk crystal in our DFT code (12 atoms): 10 s on 16 vCPUs (AMD EPYC).", "r²SCAN+rVV10 relaxation of a slab in our DFT code, 3 runs (48 to 138 atoms): 35 to 818 s each on 16 vCPUs (AMD EPYC, Intel Xeon).", "r²SCAN+rVV10 single point of a slab in our DFT code, 2 runs (90 to 138 atoms): 211 to 960 s each on 60 vCPUs (Intel Xeon).", "r²SCAN+rVV10 single point of a slab in our DFT code (48 atoms): 122 s on 16 vCPUs (AMD EPYC)."]}